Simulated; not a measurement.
{"material": "Pnma Ca₂GeO₄(101) on P6₃/mmc MoTe₂(0001)", "family": "junctions of semiconductors and insulators", "design": {"substrate": "MoTe2", "film": "Ca2GeO4", "fit": 1}, "method": "One abrupt interface between two stoichiometric slabs in vacuum, at 0 K, with the film strained to the substrate. Indices are on the axes of each space group's standard setting. Each crystal was relaxed beforehand in r²SCAN+rVV10 in VASP. The learned potential PET-MAD ranked its faces and endings, and with D3 chose the arrangement, and but for magnetic metals and some other magnets set the film's thinning and inner displacements and each slab's far face, which DFT holds as they are. r²SCAN+rVV10 in our DFT code (PAW, 480 eV, dipole correction) relaxed up to 6 Å on each side of the interface, and the same atoms of each slab alone, for up to three pairs of endings. The values are those of the pair with the highest work of separation less the cost of its two cuts, which is the potential's less what the bare slabs gain in DFT. Band edges are those of the unstrained bulk crystals in HSE06, plus any spin–orbit shift from r²SCAN in VASP, lined up by the atoms' potentials in each slab's middle, and followed to the interface along any field there.", "check_against_measurements": {"summary": "The valence offsets were compared with published measurements on 103 pairs, whatever face was measured, and the conduction offsets on 40, many of them derived from measured gaps. They were 0.91 and 0.93 eV off (root mean square). Half of the valence offsets were within 0.38 eV, but 19 missed by over 1 eV, and the worst by 3.9 eV. Sorted afterwards, those with a face that is said to be made neutral by a partly filled plane, or with a warning of a field, did no better than predicting no change, and those with a gap of over 6 eV were about 1.2 eV off. The work and the dipole are unchecked. About a fifth of the library was added after this comparison: most of its magnets, ordered alloys and semimetals, every crystal of over 24 atoms, and those with Pr, Nd or a noble gas.", "properties": {"valence offset": {"bar": "missed, with a mean error in a change of 0.92 eV, against a bar of 0.35 and 1.76 for predicting no change", "least_change_taken_as_resolved": "0.95 eV"}, "conduction offset": {"bar": "missed, with a mean error in a change of 0.70 eV, against a bar of 0.35 and 1.42 for predicting no change", "least_change_taken_as_resolved": "0.95 eV"}}}, "warnings": ["Only those faces of Ca₂GeO₄ that have small cells were tried, so it may have one of lower energy.", "Nothing tests how far the two crystals would react in time, or whether this interface could be grown. Other faces, endings or oxygen contents can give very different values."], "caution": "Some of these results are doubtful; see the notes after them.", "substrate": {"formula": "MoTe2", "space_group": "P6_3/mmc", "lattice_lengths_A": [3.546, 3.546, 14.239], "face": "(0001)", "cells_in_the_ending": 1, "outer_planes_before_relaxing": "Te, Mo at 1.8 Å", "on_the_relaxed_bare_face": "each element's outermost atom lies at a depth of 0.0 Å for Te and 1.8 Å for Mo", "hse06_gap_eV": 1.21, "r2scan_rvv10_gap_without_spin_orbit_coupling_eV": 0.9, "spin_orbit_coupling_included": true, "bare_ionisation_energy_eV": 5.14, "bare_electron_affinity_eV": 3.93}, "film": {"formula": "Ca2GeO4", "space_group": "Pnma", "lattice_lengths_A": [11.354, 6.769, 5.237], "face": "(101)", "cells_in_the_ending": 1, "outer_planes_before_relaxing": "Ca₂, O₃ at 0.6 Å, Ca₂O at 1.3 Å, GeO₂ at 1.6 Å (the cut goes through a plane of Ca₄, and leaves it partly filled, with Ca₂)", "on_the_relaxed_bare_face": "each element's outermost atom lies at a depth of 0.0 Å for Ca, 0.4 Å for O and 1.2 Å for Ge", "note": "The lattice lengths are the unstrained crystal's, and the bare levels the strained film's.", "hse06_gap_eV": 5.45, "r2scan_rvv10_gap_without_spin_orbit_coupling_eV": 4.23, "spin_orbit_coupling_included": true, "bare_ionisation_energy_eV": 5.62, "bare_electron_affinity_eV": 0.17}, "fit": "1 cell of Ca₂GeO₄(101) on 8 of MoTe₂(0001), with [010] along [11-20], in 87.1 Å² and 208 atoms; the film is strained by +4.8% and −1.8% in the plane and −1.0% along its normal", "values": {"valence_offset_eV": -1.16, "conduction_offset_eV": 3.08, "work_of_separation_J_per_m2": 0.36, "shortest_distance_across_A": 3.07, "interface_dipole_eV": -0.68, "alignment": "straddling (type I), with the lower conduction edge in MoTe₂ and the higher valence edge in MoTe₂"}, "standard_errors": {}, "definitions": {"valence_offset_eV": "The film's valence edge less the substrate's.", "conduction_offset_eV": "The film's conduction edge less the substrate's.", "work_of_separation_J_per_m2": "The energy to part the interface into two relaxed slabs, with the film still strained.", "shortest_distance_across_A": "The shortest distance between an atom of the substrate and one of the film.", "interface_dipole_eV": "How far joining raises the film's levels against the substrate's, from where a common vacuum level puts them."}, "search": ["the learned potential PET-MAD, with D3's dispersion, relaxed 32 placings, and has a work of separation of 0.47 J/m² for this one", "MoTe₂ ends, before relaxing and in one cell of its face, in Te, Mo at 1.8 Å", "Ca₂GeO₄ ends, before relaxing and in one cell of its face, in Ca₂, O₃ at 0.6 Å, Ca₂O at 1.3 Å, GeO₂ at 1.6 Å (the cut goes through a plane of Ca₄, and leaves it partly filled, with Ca₂)"], "other_endings": [], "bonding": "shortest distance across 3.07 Å (O–Te, the film's atom first); contacts within 1.17 times their covalent radii and 0.7 Å of both atoms' shortest: Ca–Te 6.9 per nm² at 3.29–3.48 Å", "structure": {"cell_A": [[7.092, 0.0, 0.0], [0.0, 12.283, 0.0], [0.0, 0.0, 60.48]], "symbols": "Te Mo Te Te Mo Te Te Mo Te Te Mo Te Te Mo Te Te Mo Te Te Mo Te Te Mo Te Te Mo Te Te Mo Te Te Mo Te Te Mo Te Te Mo Te Te Mo Te Te Mo Te Te Mo Te Te Mo Te Te Mo Te Te Mo Te Te Mo Te Te Mo Te Te Mo Te Te Mo Te Te Mo Te Te Mo Te Te Mo Te Te Mo Te Te Mo Te Te Mo Te Te Mo Te Te Mo Te Te Mo Te Ca Ca O O O O Ca Ca O O Ge O O Ge Ge O O Ge O O Ca Ca O O O O Ca Ca Ca Ca O O O O Ca Ca O O Ge O O Ge Ge O O Ge O O Ca Ca O O O O Ca Ca Ca Ca O O O O Ca Ca O O Ge O O Ge Ge O O Ge O O Ca Ca O O O O Ca Ca Ca Ca O O O O Ca Ca O O Ge O O Ge Ge O O Ge O O Ca Ca O O O O Ca Ca", "substrate_atoms": 96, "positions_from_the_learned_potential_A": [[1.77, 1.02, 7.39], [7.08, 2.05, 9.18], [1.77, 1.02, 10.97], [0.0, 2.05, 14.45], [1.77, 1.02, 16.25], [0.0, 2.05, 18.04], [1.77, 1.02, 21.57], [0.0, 2.05, 23.37], [1.77, 1.02, 25.16], [0.0, 2.05, 28.67], [1.75, 1.01, 30.46], [0.01, 2.06, 32.27], [5.31, 1.02, 7.39], [3.54, 2.05, 9.18], [5.31, 1.02, 10.97], [3.55, 2.05, 14.45], [5.32, 1.02, 16.25], [3.55, 2.05, 18.04], [5.32, 1.02, 21.57], [3.55, 2.05, 23.37], [5.32, 1.02, 25.16], [3.54, 2.05, 28.67], [5.33, 1.04, 30.46], [3.52, 2.06, 32.22], [3.54, 4.09, 7.39], [1.77, 5.12, 9.18], [3.54, 4.09, 10.97], [1.77, 5.12, 14.45], [3.55, 4.09, 16.25], [1.77, 5.12, 18.04], [3.55, 4.09, 21.57], [1.77, 5.12, 23.37], [3.55, 4.09, 25.16], [1.77, 5.1, 28.64], [3.53, 4.11, 30.46], [1.77, 5.13, 32.27], [1.77, 7.17, 7.39], [7.08, 8.19, 9.18], [1.77, 7.16, 10.97], [0.0, 8.19, 14.45], [1.77, 7.17, 16.25], [0.0, 8.19, 18.04], [1.77, 7.17, 21.57], [0.0, 8.19, 23.37], [1.77, 7.17, 25.16], [0.01, 8.19, 28.63], [1.78, 7.14, 30.42], [0.03, 8.18, 32.2], [7.09, 4.09, 7.39], [5.31, 5.12, 9.18], [7.09, 4.09, 10.97], [5.32, 5.12, 14.45], [7.09, 4.09, 16.25], [5.32, 5.12, 18.04], [7.09, 4.09, 21.57], [5.32, 5.12, 23.37], [7.09, 4.09, 25.16], [5.33, 5.1, 28.66], [0.02, 4.09, 30.47], [5.33, 5.11, 32.22], [5.31, 7.17, 7.39], [3.54, 8.19, 9.18], [5.31, 7.16, 10.97], [3.55, 8.19, 14.45], [5.32, 7.17, 16.25], [3.55, 8.19, 18.04], [5.32, 7.17, 21.57], [3.55, 8.19, 23.37], [5.32, 7.17, 25.16], [3.55, 8.19, 28.63], [5.33, 7.16, 30.42], [3.54, 8.18, 32.19], [3.54, 10.24, 7.39], [1.77, 11.26, 9.18], [3.54, 10.24, 10.97], [1.77, 11.26, 14.45], [3.55, 10.24, 16.25], [1.77, 11.26, 18.04], [3.55, 10.24, 21.57], [1.77, 11.26, 23.37], [3.55, 10.24, 25.16], [1.77, 11.27, 28.65], [3.54, 10.24, 30.44], [1.77, 11.25, 32.26], [7.09, 10.24, 7.39], [5.31, 11.26, 9.18], [7.09, 10.24, 10.97], [5.32, 11.26, 14.45], [7.09, 10.24, 16.25], [5.32, 11.26, 18.04], [7.09, 10.24, 21.57], [5.32, 11.26, 23.37], [7.09, 10.24, 25.16], [5.33, 11.27, 28.66], [0.02, 10.24, 30.44], [5.33, 11.24, 32.22], [1.78, 3.32, 53.09], [1.5, 9.4, 52.99], [4.77, 6.99, 52.7], [1.77, 7.25, 52.71], [3.26, 1.92, 52.66], [7.07, 2.29, 52.3], [6.75, 6.32, 51.92], [6.85, 0.22, 51.47], [6.99, 10.19, 51.72], [3.24, 9.34, 51.79], [3.36, 7.55, 51.88], [5.55, 4.53, 51.02], [1.23, 4.46, 51.27], [3.33, 1.19, 51.11], [6.88, 3.43, 50.93], [4.74, 0.2, 50.71], [1.93, 0.14, 50.73], [6.88, 9.39, 50.16], [6.87, 7.61, 50.16], [3.31, 6.97, 50.19], [3.41, 4.6, 50.03], [3.35, 10.62, 49.92], [3.32, 2.33, 49.73], [6.9, 2.5, 49.43], [5.45, 9.75, 49.19], [1.2, 9.73, 49.15], [1.59, 1.24, 48.59], [1.57, 7.4, 48.66], [5.08, 7.4, 48.65], [5.07, 1.26, 48.59], [4.75, 5.07, 48.05], [1.91, 5.07, 48.07], [3.33, 12.1, 47.96], [6.87, 0.17, 47.54], [6.87, 4.11, 47.38], [6.87, 10.2, 47.26], [6.87, 7.78, 47.12], [3.32, 7.24, 47.09], [3.32, 5.46, 47.08], [5.44, 2.29, 46.51], [1.21, 2.29, 46.51], [3.32, 11.3, 46.41], [6.87, 1.31, 46.16], [4.76, 10.31, 46.06], [1.89, 10.31, 46.06], [6.87, 7.14, 45.49], [6.87, 5.36, 45.48], [3.32, 4.82, 45.45], [3.32, 2.41, 45.31], [3.32, 8.49, 45.19], [3.32, 0.15, 45.03], [6.87, 0.52, 44.6], [5.45, 7.52, 44.5], [1.2, 7.52, 44.5], [1.55, 11.37, 43.93], [1.55, 5.23, 43.93], [5.1, 5.22, 43.93], [5.09, 11.37, 43.93], [4.75, 2.92, 43.36], [1.9, 2.93, 43.36], [3.32, 9.92, 43.27], [6.87, 10.3, 42.83], [6.87, 1.96, 42.67], [6.87, 8.04, 42.55], [6.87, 5.63, 42.41], [3.32, 5.08, 42.38], [3.32, 3.3, 42.37], [5.44, 0.14, 41.8], [1.21, 0.13, 41.8], [3.32, 9.14, 41.7], [6.87, 11.43, 41.45], [4.76, 8.16, 41.36], [1.89, 8.16, 41.36], [6.87, 4.99, 40.79], [6.87, 3.21, 40.77], [3.32, 2.66, 40.74], [3.32, 0.25, 40.6], [3.32, 6.34, 40.48], [3.32, 10.28, 40.33], [6.88, 10.62, 39.92], [5.45, 5.38, 39.8], [1.21, 5.38, 39.82], [1.53, 9.17, 39.27], [1.54, 3.06, 39.2], [5.12, 3.07, 39.17], [5.12, 9.2, 39.26], [4.75, 0.74, 38.72], [1.91, 0.71, 38.7], [3.35, 7.86, 38.51], [6.86, 8.12, 38.16], [6.9, 12.12, 37.94], [6.95, 5.85, 37.81], [6.88, 3.47, 37.65], [3.31, 2.84, 37.69], [3.33, 1.07, 37.7], [5.47, 10.3, 37.14], [1.21, 10.25, 37.18], [3.32, 6.97, 36.98], [6.88, 9.26, 36.79], [4.77, 5.96, 36.62], [2.0, 5.86, 36.87], [6.92, 2.87, 35.96], [6.85, 1.09, 36.07], [3.44, 0.26, 36.16], [3.29, 10.26, 36.32], [3.21, 4.11, 35.89], [3.48, 8.14, 35.66], [6.85, 8.52, 35.25], [5.32, 3.15, 35.16], [1.19, 3.45, 35.07], [5.06, 0.97, 34.87], [5.28, 7.15, 34.81]], "relaxed_positions_A": [[1.77, 1.02, 7.39], [7.08, 2.05, 9.18], [1.77, 1.02, 10.97], [0.0, 2.05, 14.45], [1.77, 1.02, 16.25], [0.0, 2.05, 18.04], [1.77, 1.02, 21.57], [0.0, 2.05, 23.37], [1.77, 1.02, 25.16], [0.0, 2.04, 28.68], [1.75, 0.99, 30.47], [0.02, 2.04, 32.3], [5.31, 1.02, 7.39], [3.54, 2.05, 9.18], [5.31, 1.02, 10.97], [3.55, 2.05, 14.45], [5.32, 1.02, 16.25], [3.55, 2.05, 18.04], [5.32, 1.02, 21.57], [3.55, 2.05, 23.37], [5.32, 1.02, 25.16], [3.54, 2.04, 28.7], [5.33, 1.03, 30.47], [3.51, 2.04, 32.24], [3.54, 4.09, 7.39], [1.77, 5.12, 9.18], [3.54, 4.09, 10.97], [1.77, 5.12, 14.45], [3.55, 4.09, 16.25], [1.77, 5.12, 18.04], [3.55, 4.09, 21.57], [1.77, 5.12, 23.37], [3.55, 4.09, 25.16], [1.77, 5.08, 28.65], [3.52, 4.1, 30.48], [1.77, 5.13, 32.3], [1.77, 7.17, 7.39], [7.08, 8.19, 9.18], [1.77, 7.16, 10.97], [0.0, 8.19, 14.45], [1.77, 7.17, 16.25], [0.0, 8.19, 18.04], [1.77, 7.17, 21.57], [0.0, 8.19, 23.37], [1.77, 7.17, 25.16], [0.02, 8.18, 28.63], [1.78, 7.12, 30.42], [0.04, 8.16, 32.21], [7.09, 4.09, 7.39], [5.31, 5.12, 9.18], [7.09, 4.09, 10.97], [5.32, 5.12, 14.45], [7.09, 4.09, 16.25], [5.32, 5.12, 18.04], [7.09, 4.09, 21.57], [5.32, 5.12, 23.37], [7.09, 4.09, 25.16], [5.33, 5.08, 28.68], [0.03, 4.07, 30.5], [5.33, 5.11, 32.24], [5.31, 7.17, 7.39], [3.54, 8.19, 9.18], [5.31, 7.16, 10.97], [3.55, 8.19, 14.45], [5.32, 7.17, 16.25], [3.55, 8.19, 18.04], [5.32, 7.17, 21.57], [3.55, 8.19, 23.37], [5.32, 7.17, 25.16], [3.55, 8.18, 28.64], [5.34, 7.16, 30.42], [3.54, 8.17, 32.19], [3.54, 10.24, 7.39], [1.77, 11.26, 9.18], [3.54, 10.24, 10.97], [1.77, 11.26, 14.45], [3.55, 10.24, 16.25], [1.77, 11.26, 18.04], [3.55, 10.24, 21.57], [1.77, 11.26, 23.37], [3.55, 10.24, 25.16], [1.77, 11.26, 28.65], [3.53, 10.23, 30.44], [1.78, 11.24, 32.28], [7.09, 10.24, 7.39], [5.31, 11.26, 9.18], [7.09, 10.24, 10.97], [5.32, 11.26, 14.45], [7.09, 10.24, 16.25], [5.32, 11.26, 18.04], [7.09, 10.24, 21.57], [5.32, 11.26, 23.37], [7.09, 10.24, 25.16], [5.33, 11.26, 28.68], [0.03, 10.21, 30.45], [5.32, 11.22, 32.23], [1.79, 3.33, 53.09], [1.5, 9.41, 52.99], [4.78, 7.0, 52.7], [1.77, 7.26, 52.72], [3.27, 1.92, 52.66], [7.08, 2.3, 52.3], [6.76, 6.33, 51.93], [6.86, 0.22, 51.47], [7.0, 10.2, 51.72], [3.25, 9.35, 51.8], [3.37, 7.56, 51.88], [5.56, 4.54, 51.02], [1.24, 4.47, 51.28], [3.34, 1.2, 51.11], [6.89, 3.44, 50.94], [4.75, 0.21, 50.71], [1.94, 0.15, 50.73], [6.89, 9.4, 50.16], [6.88, 7.62, 50.17], [3.32, 6.98, 50.19], [3.42, 4.6, 50.03], [3.35, 10.62, 49.92], [3.32, 2.34, 49.73], [6.91, 2.51, 49.44], [5.46, 9.75, 49.19], [1.21, 9.74, 49.15], [1.6, 1.25, 48.59], [1.58, 7.4, 48.66], [5.09, 7.4, 48.66], [5.07, 1.27, 48.59], [4.76, 5.08, 48.05], [1.91, 5.07, 48.08], [3.34, 12.11, 47.96], [6.88, 0.18, 47.54], [6.88, 4.12, 47.38], [6.88, 10.2, 47.26], [6.88, 7.79, 47.12], [3.33, 7.25, 47.09], [3.33, 5.47, 47.08], [5.44, 2.3, 46.51], [1.22, 2.3, 46.51], [3.33, 11.3, 46.41], [6.88, 1.31, 46.16], [4.76, 10.32, 46.07], [1.9, 10.32, 46.07], [6.88, 7.15, 45.5], [6.88, 5.37, 45.48], [3.33, 4.83, 45.45], [3.33, 2.42, 45.31], [3.33, 8.5, 45.19], [3.33, 0.16, 45.04], [6.88, 0.53, 44.6], [5.45, 7.53, 44.5], [1.21, 7.53, 44.5], [1.56, 11.37, 43.93], [1.56, 5.24, 43.93], [5.1, 5.23, 43.93], [5.1, 11.38, 43.93], [4.75, 2.93, 43.37], [1.91, 2.94, 43.37], [3.33, 9.93, 43.27], [6.88, 10.31, 42.83], [6.88, 1.97, 42.68], [6.88, 8.05, 42.55], [6.88, 5.64, 42.42], [3.33, 5.09, 42.39], [3.33, 3.31, 42.37], [5.44, 0.15, 41.8], [1.22, 0.14, 41.81], [3.33, 9.15, 41.71], [6.88, 11.44, 41.46], [4.76, 8.17, 41.36], [1.9, 8.17, 41.36], [6.88, 5.0, 40.79], [6.88, 3.22, 40.77], [3.33, 2.67, 40.75], [3.33, 0.26, 40.61], [3.33, 6.34, 40.49], [3.33, 10.29, 40.33], [6.88, 10.63, 39.91], [5.46, 5.39, 39.79], [1.21, 5.39, 39.82], [1.53, 9.19, 39.29], [1.55, 3.08, 39.22], [5.13, 3.08, 39.19], [5.13, 9.21, 39.27], [4.76, 0.76, 38.71], [1.92, 0.73, 38.7], [3.35, 7.9, 38.5], [6.86, 8.13, 38.14], [6.91, 12.14, 37.98], [6.96, 5.87, 37.84], [6.9, 3.49, 37.64], [3.32, 2.87, 37.69], [3.33, 1.09, 37.71], [5.48, 10.34, 37.15], [1.2, 10.29, 37.19], [3.31, 7.01, 36.98], [6.88, 9.3, 36.79], [4.76, 5.99, 36.63], [1.99, 5.89, 36.84], [6.94, 2.89, 35.97], [6.88, 1.11, 36.08], [3.43, 0.28, 36.17], [3.29, 10.28, 36.38], [3.22, 4.14, 35.9], [3.48, 8.18, 35.65], [6.83, 8.6, 35.22], [5.34, 3.16, 35.15], [1.21, 3.46, 35.04], [5.09, 0.95, 34.92], [5.29, 7.19, 34.84]], "largest_force_eV_per_A": 0.041}, "notes_on_the_results": {"warnings": ["In the slab of Ca₂GeO₄, the elements' potentials have shifted from the bulk's by amounts that differ by 0.28 eV, and their mean places its edges.", "Ca₂GeO₄'s bare levels, and so the dipole, are those of its partly filled plane, and may be far from a real surface's. So may the line-up, where the crystals hardly bond."]}, "run_times": ["structure search with the learned potential PET-MAD and D3 (208 atoms): 590 s on 16 vCPUs (AMD EPYC).", "r²SCAN+rVV10 potentials and edges of a bulk crystal in our DFT code, 2 runs (6 to 28 atoms): 4 to 8 s each on 16 vCPUs (AMD EPYC).", "HSE06 band edges of a bulk crystal in our DFT code (6 atoms): 31 s on 16 vCPUs (Intel Xeon).", "HSE06 band edges of a bulk crystal in our DFT code (28 atoms): 22 s on 60 vCPUs (AMD EPYC).", "r²SCAN+rVV10 relaxation of a slab in our DFT code, 3 runs (96 to 208 atoms): 71 to 1,987 s each on 16 vCPUs (AMD EPYC).", "r²SCAN+rVV10 single point of a slab in our DFT code, 3 runs (96 to 208 atoms): 82 to 870 s each on 16 vCPUs (AMD EPYC)."]}